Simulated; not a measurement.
{"film": "amorphous In–Ga oxide (In:Ga = 1:2)", "defect": "one added O", "series": "Added O atoms in amorphous In–Ga oxide (In:Ga = 1:2), from site to site", "method": "Plane-wave PAW DFT in our DFT code, at the one k-point (¼, ¼, ¼) and at the film's own fixed lattice. r²SCAN found the structures, with the middle of a smooth cutoff at 330 eV in the searches and then at 540 eV. HSE06, DD-PBE0 and HISS are single points at those structures, at 510 eV. DD-PBE0 has 1/ε∞ = 0.284 of exact exchange, by the film's calculated ε∞, and HISS is a double range-separated hybrid. An even number of electrons was relaxed without spin, and then tested for a lower magnetic state in r²SCAN, but in the hybrids only at a peroxide's saddles with a narrow gap. \"HSE06, relaxed\" is no single point, but has each structure converged again in HSE06. At each charge DFT relaxed starting structures about the site. Where a first round of those gave a form of the wanted sort, with an even number of electrons, a learned potential proposed more. The lowest form of that sort was taken, which needn't be the lowest in the cell. Where hops were searched, it then settled, step by step, into any lower minimum that it reaches with its charge kept, either over less than 0.2 eV or, if that minimum is no hop away, by a way no higher than its lowest hop. The film wasn't annealed about it. At −2 the added O is an oxide ion like the rest, and is taken to be the one that is left over when all O are matched to the perfect film's sites by the least movement. At 0 two O are bonded, as a peroxide. The first starts lay within about 3.5 Å of the chosen O, and were followed wherever they relaxed to. The charge −1, which has one hole within 4.2 Å of the added O, was searched from their forms. A single hole counts as trapped if two atoms have at least 0.45 of its spin in r²SCAN, by Hirshfeld's moments. r²SCAN tends to spread a hole, and to distort the film too little about it. It may find none where a hybrid would, and the hybrids' single points may bind one too weakly. That, or a missed form, would make the correlation energy U too low. So a hole was also relaxed in HSE06 directly, with the metals pushed back from one O near the defect, and the spin set there. It began from r²SCAN's lowest minimum, or from the form with no hole, and r²SCAN's starts may include its result. In \"HSE06, relaxed\", levels and comparisons between sites take the lower of the two forms, unless that hole went over 4.2 Å away. Where it's over 0.1 eV the lower, those comparisons leave out the other methods' values that involve this charge, as a film's means always do. They leave out those values in every method where HSE06's hole didn't stay at the defect, and r²SCAN's lies over 0.2 eV above one that spread or went elsewhere. A hop moves the defect by over 1.5 Å, or changes which anions are bonded to each other. It keeps its charge all the way, and in r²SCAN has a barrier back of at least 0.15 eV. Ways on which the charge leaves for a band weren't aimed at, and don't count. An oxide ion often moves by pushing on the next, so any O within 3 Å of it may make that move. But where the spare's own place moves no more than 1.5 Å, it's called a rearrangement, and isn't ranked among the ion's hops. A peroxide's paths were searched without spin, so a lower one on which its two holes part would be missed. A hop's barrier is r²SCAN's highest saddle over the start, with no zero-point energy or correction for images. Where it has several, those within 0.1 eV of that one were tested too, and some lower ones, as where its prefactor is large. So was every saddle at which a peroxide's bond is over 1.6 Å long, or shared with a third O, as the hybrids raise those. Its rate adds the waiting time over any of them that lengthens the wait by a quarter or more in some method. An untested one may still be the slowest. A rate is along that one way, and counts no time in any minimum but the start. A hop's end may fall further. A single hop may be undone, so these aren't the activation energies of diffusion. Climbing-image nudged elastic bands (NEBs) ran towards the likeliest neighbouring minima. A saddle was sought at each hump, and any that converged was relaxed down both sides, until saddles, or NEBs with no hump, joined the two ends, or a few rounds had run. The lowest hops found are given, with each sort of end in turn. Rates are from harmonic transition-state theory with quantum modes and no thermal expansion, times Skodje and Truhlar's tunnelling factor for a parabolic barrier. A prefactor is one saddle's rate divided by exp(−barrier/kT), so it includes the zero-point energy, which the barrier leaves out. Every method's rate has r²SCAN's prefactor, in which any other mode within 15 cm⁻¹ of zero counts as 15. The modes are the whole cell's, at the lower cutoff. Structures and charges are r²SCAN's. A way that was still unjoined after a few rounds of NEBs was dropped, unless those put it under every joined hop, in which case more were run. In, Ga and Zn count as bonded to O, F or N within 2.65, 2.35 and 2.5 Å, and to Cl within 0.35 more. Two anions are bonded within 2.1 Å, or 2.3 with Cl. A metal's count of O leaves out an added O₂. Its bond to O is broken or made if it passes that length by 0.15 Å on both sides.", "film's_making": "The film is modelled by 8 cubic, periodic and stoichiometric cells of 180 atoms, with no surface and no hydrogen of their own. A learned potential cooled each from a melt, at 10 K/ps from 1,900 to 700 K, at no pressure. r²SCAN relaxed the cells to zero pressure, though a cube keeps a shear stress of about 1 GPa, and aged them: it put a vacancy (neutral, and +2) or a proton at each O, or a hydride beside each metal atom, relaxed, undid that and relaxed again, and kept any form that was over 0.04 eV lower with no O–O or metal–metal bond. A wider search can still find lower ones. A sputtered or ALD film isn't made so, and its structure may differ.", "known_errors": "At 14 sites of seven such defects in two compositions, r²SCAN's search was repeated with about twice the starts and paths. Two, of F and Cl in an O's place, found lower starts and hadn't ended. Of the others' 14 lowest barriers, eight stayed within 0.05 eV, and six fell, by 3 to 23%, so a lower hop is often missed. Converged again in cells four times as large, in r²SCAN at the lower cutoff, 13 barriers moved by 0.06 eV (root mean square; 4% of their mean), and one of them by about 20%. Another, which moves 26 atoms, didn't converge there. At the same structures, 94 r²SCAN barriers, none of them O₂'s, differed in VASP by 0.05 eV (root mean square; 4% of their mean), and the oxide ion's by 9%. Against the RPA at the same structures, 131 barriers of F, Cl, N₂ and the oxide ion differed by 8% in r²SCAN, 4% in HSE06, 5% in DD-PBE0 and 14% in HISS (root mean squares, over their mean of 1.3 eV). But 31 of a peroxide were on average 5% under the RPA's in r²SCAN, and 28% over it in HSE06, 33% in DD-PBE0 and 55% in HISS. These defects' prefactors weren't tested, and nor was the harmonic approximation.", "lab_check": "We know of no measured barrier or rate that is surely this defect's, so these values are unchecked.", "cell": {"atoms": "In24 Ga48 O108", "side_Å": 13.04, "film's_density_g/cm³": 5.82}, "site": "cell 5, site 73, an O that was chosen at random, apart from its cell's others", "charges": [{"charge": "−2", "start": {"it_is": "an oxide ion", "its_anions": [{"atom": "O", "its_metals_(and_how_many_O_each_has)": "Ga at 1.88 Å (5 O), In at 2.06 Å (5 O), In at 2.06 Å (5 O)", "Bader_charge_e": -1.27}]}, "other_charges'_lowest_forms,_with_electrons_at_the_conduction_edge": {"0": {"away_Å": 2.3, "over_this_start,_with_that_move_but_no_barrier_eV": {"r²SCAN": 1.7, "HSE06": 2.06, "DD-PBE0": 2.96, "HISS": 3.04, "HSE06, relaxed": 2.12}}, "−1": {"away_Å": 0.2, "over_this_start,_with_that_move_but_no_barrier_eV": {"r²SCAN": 0.92, "HSE06": 1.34, "DD-PBE0": 1.82, "HISS": 1.94, "HSE06, relaxed": 1.38}}}, "search": "22 relaxations at neighbouring places, 10 NEBs and 9 saddles, some of which may be the same", "hops": [{"hop": "the spare oxide ion moves on", "found_by": "the search from cell 5, site 87, which reached this same start", "the_spare's_place_moves,_whichever_O_takes_it,_by_Å": 5.24, "saddles_on_the_way": 2, "film's_change": {"furthest_move": "O by 2.37 Å", "move_over_0.5_Å": "7 O, 3 In and 2 Ga", "bonds_broken": "6 In–O and 4 Ga–O", "bonds_made": "4 In–O and 4 Ga–O"}, "saddle": {"its_unstable_mode_moves_most": "O", "moving_O's_metals": "Ga at 1.80 Å (4 O), In at 2.06 Å (5 O)", "atoms_within_3.5_Å_of_the_moving_O_xyz": "O 0.00 0.00 0.00; Ga -1.59 0.71 0.47; In 1.00 1.00 -1.50; O -1.68 -0.30 2.03; In 0.32 -0.21 2.66; O -1.19 2.48 0.86; O -0.87 2.11 -1.88; O 1.93 2.24 0.06; O -1.15 -2.78 -0.26; O 2.25 -0.51 2.00; O 2.14 -2.36 -0.48; O 1.92 -0.52 -2.54; O -3.24 0.63 -0.38; Ga 0.53 3.20 0.89; Ga 0.64 -3.40 -0.16", "imaginary_wavenumber_cm⁻¹": 63}, "end": {"it_is": "an oxide ion", "its_anions": [{"atom": "O", "its_metals_(and_how_many_O_each_has)": "Ga at 1.99 Å (5 O), Ga at 1.99 Å (5 O), In at 2.21 Å (5 O), In at 2.24 Å (5 O)", "Bader_charge_e": -1.31}]}, "end_over_the_start_eV": {"r²SCAN": 0.69, "HSE06": 0.78, "DD-PBE0": 0.83, "HISS": 1.05, "HSE06, relaxed": 0.76}, "barrier_eV": {"r²SCAN": 0.89, "HSE06": 1.0, "DD-PBE0": 1.05, "HSE06, relaxed": 1.0}, "barrier's_range_across_methods": {"eV": 0.33, "percent_of_their_mean": 32}, "zero-point_change_eV": -0.07, "other_saddles_that_slow_it": [{"over_r²SCAN's_highest_eV": {"r²SCAN": -0.03, "HSE06": 0.02, "DD-PBE0": 0.04, "HISS": 0.17}, "imaginary_wavenumber_cm⁻¹": 76, "zero-point_change_eV": -0.11, "prefactor_THz": {"100 °C": 1300.0, "250 °C": 880.0, "400 °C": 740.0}}], "rates": {"100 °C": {"prefactor_THz": 190.0, "log10_of_the_rate_per_second": {"r²SCAN": 2.2, "HSE06": 0.6, "DD-PBE0": -0.1, "HISS": -3.6, "HSE06, relaxed": 0.7}, "range_in_decades": 5.8}, "250 °C": {"prefactor_THz": 150.0, "log10_of_the_rate_per_second": {"r²SCAN": 5.6, "HSE06": 4.4, "DD-PBE0": 3.9, "HISS": 1.6, "HSE06, relaxed": 4.4}, "range_in_decades": 4.0}, "400 °C": {"prefactor_THz": 140.0, "log10_of_the_rate_per_second": {"r²SCAN": 7.4, "HSE06": 6.5, "DD-PBE0": 6.1, "HISS": 4.4, "HSE06, relaxed": 6.5}, "range_in_decades": 3.0}}, "notes": ["Its rates count the other saddle given too, while the barrier and the prefactor beside them are those of r²SCAN's highest alone. A height over it is from single points at both saddles, as the search left them, with spin tested only at a narrow gap. Relaxed HSE06 takes HSE06's."]}, {"hop": "the spare oxide ion moves on", "the_spare's_place_moves,_whichever_O_takes_it,_by_Å": 4.08, "saddles_on_the_way": 1, "film's_change": {"furthest_move": "O by 1.54 Å", "move_over_0.5_Å": "5 O and 2 In", "bonds_broken": "4 In–O and 2 Ga–O", "bonds_made": "3 In–O and 4 Ga–O"}, "saddle": {"its_unstable_mode_moves_most": "O", "moving_O's_metals": "In at 2.00 Å (5 O), In at 2.02 Å (5 O)", "atoms_within_3.5_Å_of_the_moving_O_xyz": "O 0.00 0.00 0.00; In 1.75 -0.91 -0.32; In -0.76 1.65 0.88; Ga -0.04 1.36 -2.14; O -2.45 -0.57 0.58; O 0.44 2.55 -0.85; O -1.46 0.11 -2.34; O 1.04 -2.50 0.92; O 2.69 0.83 0.54; Ga 0.28 -1.56 2.39; O 0.94 -1.87 -2.17; O 0.47 1.74 2.65; O 1.80 -0.54 2.79; Ga -0.60 -1.32 -3.10; Ga 2.25 1.36 2.26", "imaginary_wavenumber_cm⁻¹": 214}, "end": {"it_is": "an oxide ion", "its_anions": [{"atom": "O", "its_metals_(and_how_many_O_each_has)": "Ga at 1.80 Å (4 O), Ga at 1.94 Å (6 O), Ga at 2.03 Å (6 O)", "Bader_charge_e": -1.33}]}, "end_over_the_start_eV": {"r²SCAN": 0.41, "HSE06": 0.39, "DD-PBE0": 0.39, "HISS": 0.41, "HSE06, relaxed": 0.37}, "barrier_eV": {"r²SCAN": 1.13, "HSE06": 1.19, "DD-PBE0": 1.22, "HISS": 1.32, "HSE06, relaxed": 1.18}, "barrier's_range_across_methods": {"eV": 0.19, "percent_of_their_mean": 16}, "zero-point_change_eV": -0.04, "rates": {"100 °C": {"prefactor_THz": 34.0, "log10_of_the_rate_per_second": {"r²SCAN": -1.8, "HSE06": -2.5, "DD-PBE0": -2.9, "HISS": -4.4, "HSE06, relaxed": -2.4}, "range_in_decades": 2.6}, "250 °C": {"prefactor_THz": 30.0, "log10_of_the_rate_per_second": {"r²SCAN": 2.6, "HSE06": 2.0, "DD-PBE0": 1.8, "HISS": 0.7, "HSE06, relaxed": 2.1}, "range_in_decades": 1.8}, "400 °C": {"prefactor_THz": 28.0, "log10_of_the_rate_per_second": {"r²SCAN": 5.0, "HSE06": 4.5, "DD-PBE0": 4.4, "HISS": 3.5, "HSE06, relaxed": 4.6}, "range_in_decades": 1.4}}}, {"hop": "the spare oxide ion moves on", "the_spare's_place_moves,_whichever_O_takes_it,_by_Å": 3.99, "saddles_on_the_way": 1, "film's_change": {"furthest_move": "O by 2.05 Å", "move_over_0.5_Å": "7 O and 2 In", "bonds_broken": "4 In–O", "bonds_made": "4 In–O and 3 Ga–O"}, "saddle": {"its_unstable_mode_moves_most": "O", "moving_O's_metals": "Ga at 1.86 Å (5 O), In at 2.02 Å (6 O)", "atoms_within_3.5_Å_of_the_moving_O_xyz": "O 0.00 0.00 0.00; Ga 0.22 -1.73 0.64; In -1.27 0.86 -1.31; O 1.92 -0.95 1.19; Ga 2.32 0.81 0.50; In 1.35 -1.05 -2.20; O 1.32 2.06 1.37; O 0.34 0.82 -2.67; O -2.36 -1.09 -1.28; O 0.76 -2.65 -0.95; O -1.48 -2.20 1.28; O 2.65 0.32 -1.25; In 0.11 1.29 2.84; O -3.01 1.28 -0.11", "imaginary_wavenumber_cm⁻¹": 105}, "end": {"it_is": "an oxide ion", "its_anions": [{"atom": "O", "its_metals_(and_how_many_O_each_has)": "Ga at 1.82 Å (5 O), Ga at 2.05 Å (5 O), In at 2.11 Å (6 O)", "Bader_charge_e": -1.32}]}, "end_over_the_start_eV": {"r²SCAN": 0.7, "HSE06": 0.82, "DD-PBE0": 0.88, "HISS": 1.1, "HSE06, relaxed": 0.8}, "barrier_eV": {"r²SCAN": 1.15, "HSE06": 1.25, "DD-PBE0": 1.29, "HISS": 1.47, "HSE06, relaxed": 1.22}, "barrier's_range_across_methods": {"eV": 0.32, "percent_of_their_mean": 25}, "zero-point_change_eV": -0.05, "rates": {"100 °C": {"prefactor_THz": 240.0, "log10_of_the_rate_per_second": {"r²SCAN": -1.2, "HSE06": -2.5, "DD-PBE0": -3.0, "HISS": -5.5, "HSE06, relaxed": -2.1}, "range_in_decades": 4.3}, "250 °C": {"prefactor_THz": 210.0, "log10_of_the_rate_per_second": {"r²SCAN": 3.2, "HSE06": 2.3, "DD-PBE0": 1.9, "HISS": 0.2, "HSE06, relaxed": 2.6}, "range_in_decades": 3.1}, "400 °C": {"prefactor_THz": 200.0, "log10_of_the_rate_per_second": {"r²SCAN": 5.7, "HSE06": 5.0, "DD-PBE0": 4.6, "HISS": 3.3, "HSE06, relaxed": 5.2}, "range_in_decades": 2.4}}}], "barriers_of_the_other_hops_that_were_found,_in_r²SCAN_at_the_lower_cutoff_eV": [2.38]}, {"charge": "0", "start": {"it_is": "a peroxide ion", "bonds": ["O–O at 1.478 Å"], "its_anions": [{"atom": "O", "its_metals_(and_how_many_O_each_has)": "Ga at 1.95 Å (5 O), In at 2.20 Å (6 O)", "Bader_charge_e": -0.7}, {"atom": "O", "its_metals_(and_how_many_O_each_has)": "Ga at 2.02 Å (5 O), In at 2.17 Å (6 O)", "Bader_charge_e": -0.71}]}, "other_charges'_lowest_forms,_with_electrons_at_the_conduction_edge": {"−1": {"away_Å": 2.3, "over_this_start,_with_that_move_but_no_barrier_eV": {"r²SCAN": -0.78, "HSE06": -0.72, "DD-PBE0": -1.15, "HISS": -1.1, "HSE06, relaxed": -0.74}}, "−2": {"away_Å": 2.3, "over_this_start,_with_that_move_but_no_barrier_eV": {"r²SCAN": -1.7, "HSE06": -2.06, "DD-PBE0": -2.96, "HISS": -3.04, "HSE06, relaxed": -2.12}}}, "search": "36 relaxations at neighbouring places, 12 NEBs and 16 saddles, some of which may be the same", "hops": [{"hop": "the O–O bond passes to another pair of O", "saddles_on_the_way": 1, "film's_change": {"furthest_move": "O by 1.47 Å", "move_over_0.5_Å": "1 O", "bonds_broken": "2 In–O", "bonds_made": "1 In–O"}, "saddle": {"its_unstable_mode_moves_most": "O", "bonds": ["O–O at 1.853 Å", "O–O at 2.078 Å"], "its_anions": [{"atom": "O", "its_metals_(and_how_many_O_each_has)": "Ga at 1.87 Å (5 O), In at 2.46 Å (6 O)", "Bader_charge_e": -0.69}, {"atom": "O", "its_metals_(and_how_many_O_each_has)": "Ga at 1.88 Å (4 O), Ga at 2.17 Å (5 O), In at 2.21 Å (6 O)", "Bader_charge_e": -0.98}, {"atom": "O", "its_metals_(and_how_many_O_each_has)": "Ga at 1.97 Å (5 O), In at 2.16 Å (6 O), In at 2.22 Å (6 O)", "Bader_charge_e": -1.1}], "moving_O's_metals": "Ga at 1.87 Å (5 O), In at 2.46 Å (6 O)", "atoms_within_3.5_Å_of_the_moving_O_xyz": "O 0.00 0.00 0.00; O 1.46 1.01 -0.55; Ga 1.50 -1.11 -0.07; O -1.39 -1.52 0.25; In -1.05 -0.47 2.17; O 1.64 -1.40 -1.85; In -2.23 -0.81 -1.61; O 0.92 -2.75 0.53; Ga 1.62 2.46 0.63; O -2.54 1.01 1.48; O -0.13 3.08 0.43; O 2.91 -0.75 1.06; O -2.25 1.35 -1.84; O -0.74 -1.07 -3.02; O -0.47 1.45 2.92; Ga -1.41 2.55 1.66; In 1.79 0.83 -2.73; O 0.80 -1.10 3.18", "imaginary_wavenumber_cm⁻¹": 315}, "end": {"it_is": "a peroxide ion", "bonds": ["O–O at 1.503 Å"], "its_anions": [{"atom": "O", "its_metals_(and_how_many_O_each_has)": "Ga at 1.87 Å (4 O)", "Bader_charge_e": -0.69}, {"atom": "O", "its_metals_(and_how_many_O_each_has)": "Ga at 1.89 Å (4 O), In at 2.23 Å (6 O)", "Bader_charge_e": -0.75}]}, "end_over_the_start_eV": {"r²SCAN": 0.84, "HSE06": 0.93, "DD-PBE0": 0.95, "HISS": 1.05, "HSE06, relaxed": 0.93}, "barrier_eV": {"r²SCAN": 1.25, "HSE06": 1.71, "DD-PBE0": 1.82, "HSE06, relaxed": 1.73}, "barrier's_range_across_methods": {"eV": 0.88, "percent_of_their_mean": 51}, "zero-point_change_eV": -0.07, "rates": {"100 °C": {"prefactor_THz": 170.0, "log10_of_the_rate_per_second": {"r²SCAN": -2.7, "HSE06": -8.9, "DD-PBE0": -10.3, "HISS": -14.5, "HSE06, relaxed": -9.2}, "range_in_decades": 11.8}, "250 °C": {"prefactor_THz": 130.0, "log10_of_the_rate_per_second": {"r²SCAN": 2.1, "HSE06": -2.4, "DD-PBE0": -3.4, "HISS": -6.4, "HSE06, relaxed": -2.6}, "range_in_decades": 8.4}, "400 °C": {"prefactor_THz": 110.0, "log10_of_the_rate_per_second": {"r²SCAN": 4.7, "HSE06": 1.2, "DD-PBE0": 0.4, "HISS": -1.9, "HSE06, relaxed": 1.1}, "range_in_decades": 6.6}}}], "barriers_of_the_other_hops_that_were_found,_in_r²SCAN_at_the_lower_cutoff_eV": [1.41, 1.59, 1.75, 2.0, 2.38], "notes": ["In r²SCAN, HSE06, DD-PBE0, HISS and relaxed HSE06, another charge's lowest form lies under the top of every hop that was found, so it may sooner change its charge in a film that has free electrons. Doing so in place may take more."]}], "note_on_the_runs": "A run of rough relaxations has up to four, with the time of all and the steps of the longest.", "run_times": ["rough r²SCAN relaxations of a search, in our DFT code, 21 runs (181 atoms): 408 to 2,108 s each on 4 vCPUs (AMD EPYC, AMD EPYC 9755, Intel Xeon).", "rough r²SCAN bands, with their saddles and descents, in our DFT code, 37 runs (181 atoms): 309 to 8,189 s each on 4 vCPUs (AMD EPYC, AMD EPYC 9755, Intel Xeon).", "r²SCAN saddle search and single point, in our DFT code, 5 runs (181 atoms): 253 to 746 s each on 8 vCPUs (AMD EPYC, Intel Xeon).", "single points in HSE06, DD-PBE0, HISS, with the search for lower states, in our DFT code, 9 runs (181 atoms): 846 to 2,693 s each on 16 vCPUs (AMD EPYC, AMD EPYC 9755, Intel Xeon, Intel Xeon 6975P-C, Intel Xeon Platinum 8259CL).", "HSE06 saddle search and single point, in our DFT code, 5 runs (181 atoms): 650 to 1,635 s each on 16 vCPUs (AMD EPYC, AMD EPYC 9755, Intel Xeon, Intel Xeon 6975P-C).", "r²SCAN relaxation and single point, in our DFT code, 5 runs (181 atoms): 201 to 324 s each on 8 vCPUs (AMD EPYC).", "HSE06 relaxation and single point, in our DFT code, 5 runs (181 atoms): 472 to 1,267 s each on 16 vCPUs (AMD EPYC, AMD EPYC 9755, Intel Xeon, Intel Xeon 6975P-C).", "the whole cell's rough r²SCAN force constants, by finite differences, in our DFT code, 7 runs (181 atoms): 187 to 297 s each on one H100.", "single points in HSE06, DD-PBE0, HISS, with the search for lower states, in our DFT code (181 atoms): 39 s on one H100.", "the whole cell's rough r²SCAN force constants, by finite differences, in our DFT code, 3 runs (181 atoms): 12,627 to 21,732 s each on 4 vCPUs (AMD EPYC, Intel Xeon).", "single points in r²SCAN, HSE06, DD-PBE0, HISS, with the search for lower states, in our DFT code, 4 runs (181 atoms): 41 to 69 s each on one H100."]}